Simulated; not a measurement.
{"property": "ideal tensile strength", "host": "AuSn", "host_structure": "NiAs-type", "load": "tension along [0 0 0 1]", "series": ["Ideal strengths of NiAs-type AuSn", "The ideal strength of NiAs-type crystals in tension along [0 0 0 1]"], "definition": "The crystal is stretched along [0 0 0 1], which is z, with its atoms and the other five stresses relaxed. The x axis is along [2 -1 -1 0]. The ideal strength is the first peak of the true stress against the engineering strain, along a path that keeps the cell's periodicity and the symmetry that the load leaves. It is an upper bound for a crystal with no defects, and real ones usually fail far below it.", "method": "r²SCAN, PBEsol and RPBE each relaxed the crystal and followed its own path, in VASP 6.6.1 (a patched build), in a cell of 4 atoms with 2,304 k-points and Methfessel–Paxton smearing of 0.2 eV. All values are from plane waves to 600 eV and the PAW datasets Au_sv_GW and Sn_d_GW. Stresses were corrected for the basis's Pulay stress. An optimiser of ours relaxed whatever the load's symmetry leaves free, until what was left should change the stress by about 1% or 0.02 GPa, though a point, even the peak, can be some 6% high where the crystal is about to give way. The highest point was then nudged, within that symmetry, and relaxed again more tightly. A fall of under 2% or 0.12 GPa isn't counted as a peak. The peak is the highest calculated point, so its strain can be off by half a step, and its stress can be about 2% low. The runs had no spin. r²SCAN's path was tested near its highest stress, and further back if it was unstable there. The test took the phonons by finite displacements (Phonopy), at the 8 wavevectors of a supercell of 32 atoms with 125 k-points, and long waves in every direction from the elastic constants under that stress. It misses instabilities at other wavevectors, and any that has healed by that strain. Wavevectors are in the conventional cell's reciprocal vectors. There is no spin–orbit coupling, zero-point motion or temperature.", "known_errors": "On the cases calculated so far, the main method missed its check against published measurements, most of them taken from abstracts or at second hand: the limit in tension should be at least the strength of the best whiskers, nanowires and sheets, and was 2.4 times that at the median of 31 axes. But it was over 10% below in 5, mostly fcc metals along [1 1 0], whose measurements are themselves doubtful. Over all, the order was right in 84% of the pairs whose measurements differ by over 30%. In a sample of cases, a finer k-mesh with less smearing moved most peaks by under 1%, but several metals' by up to 7%. Where a curve pauses, the mesh can also decide whether that pause counts as the first peak, and so change the value severalfold. Single points in a second code, our DFT code, on the same structures gave most peak stresses within 2%, and all over 1 GPa within 6%. A metal's first slope is less certain than its peak. ", "peak_stress_GPa": {"r2SCAN": 3.97, "PBEsol": 4.65, "RPBE": 2.92}, "agreement": "The methods span 1.73 GPa, or 45% of their mean size.", "strain_at_the_peak_percent": {"r2SCAN": 6.6, "PBEsol": 7.5, "RPBE": 6.2}, "how_the_path_ends": {"r2SCAN, PBEsol and RPBE": "The stress passes through a smooth peak."}, "earlier_instability": "In r²SCAN no tested phonon or long wave is clearly unstable at a strain of 6.2%, where the stress is 100% of its highest.", "peak_stress_over_modulus_under_this_load_r2SCAN": 0.035, "unstrained_crystal": {"space_group": "P6_3/mmc (194)", "conventional_cell_to_which_the_indices_refer": {"r2SCAN": {"a_ang": 4.357, "c_ang": 5.607, "gamma": 120.0}, "PBEsol": {"a_ang": 4.333, "c_ang": 5.552, "gamma": 120.0}, "RPBE": {"a_ang": 4.461, "c_ang": 5.725, "gamma": 120.0}}, "modulus_under_this_load_from_the_elastic_constants_r2SCAN_GPa": 112, "the_same_from_a_parabola_through_the_path's_first_three_points_r2SCAN_GPa": 110, "structure_r2SCAN": {"cell_ang": [[4.357, 0.0, 0.0], [-2.179, 3.773, 0.0], [0.0, 0.0, 5.607]], "atoms_ang": ["Au 0.000 0.000 0.000", "Au 0.000 0.000 2.803", "Sn 0.000 2.516 1.402", "Sn 2.179 1.258 4.205"]}}, "path_r2SCAN": {"columns": ["strain_percent", "stress_GPa", "energy_meV_per_atom", "volume_change_percent", "strain_along_x_percent", "strain_along_y_percent", "the_Au–Au_bond_that_stretches_most_ang"], "rows": ["0.0 | -0.01 | 0.0 | 0.0 | 0.0 | 0.0 | 2.803", "1.0 | 1.02 | 0.7 | 0.4 | -0.3 | -0.3 | 2.831", "2.5 | 2.32 | 4.4 | 0.9 | -0.8 | -0.8 | 2.873", "5.0 | 3.71 | 15.2 | 1.5 | -1.7 | -1.7 | 2.943", "6.2 | 3.96 | 21.9 | 1.7 | -2.2 | -2.2 | 2.978", "6.6 | 3.97 | 24.1 | 1.8 | -2.3 | -2.3 | 2.99", "7.5 | 3.91 | 28.7 | 1.8 | -2.7 | -2.7 | 3.014", "10.0 | 3.7 | 41.5 | 2.1 | -3.7 | -3.7 | 3.084"]}, "tests_of_stability_r2SCAN": {"columns": ["strain_percent", "lowest_phonon", "stiffness_of_the_softest_long_wave_GPa"], "rows": ["6.2 | 0.94 THz at q = (0, 0, 0.5) | 4.3"]}, "path_PBEsol_strain_percent_and_stress_GPa": "0.0 0.01; 1.0 1.13; 2.5 2.54; 5.0 4.22; 6.2 4.6; 7.5 4.65; 8.8 4.48; 10.0 4.31", "path_RPBE_strain_percent_and_stress_GPa": "0.0 0.01; 1.0 0.81; 2.5 1.85; 3.8 2.47; 4.4 2.68; 5.0 2.83; 6.2 2.92; 7.5 2.81; 10.0 2.61", "at_the_highest_stress_r2SCAN": {"space_group": "P6_3/mmc (194)", "stresses_xx_yy_zz_yz_xz_xy_GPa_tension_positive": [0.0, 0.0, 3.97, 0.0, 0.0, 0.0], "bonds_in_the_cell_with_their_lengths_unstrained_and_here_ang": ["2 Au–Au: 2.80 to 2.99", "12 Au–Sn: 2.88 to 2.88"], "structure": {"cell_ang": [[4.256, 0.0, 0.0], [-2.128, 3.686, 0.0], [0.0, 0.0, 5.979]], "atoms_ang": ["Au 0.000 0.000 0.000", "Au 0.000 0.000 2.990", "Sn 0.000 2.457 1.495", "Sn 2.128 1.229 4.485"]}}, "run_times": ["r²SCAN relaxation of the crystal, in VASP (4 atoms): 704 s on 16 vCPUs (AMD EPYC).", "r²SCAN relaxations along the path, in VASP (4 atoms): 952 s on 16 vCPUs (AMD EPYC).", "r²SCAN phonons and stiffness of the unstrained crystal, in VASP (32 atoms): 10,975 s on 32 vCPUs (Intel Xeon).", "r²SCAN phonons and stiffness of the strained crystal, in VASP (32 atoms): 13,296 s on 32 vCPUs (AMD EPYC).", "PBEsol relaxation of the crystal, in VASP (4 atoms): 75 s on 16 vCPUs (AMD EPYC).", "PBEsol relaxations along the path, in VASP (4 atoms): 699 s on 16 vCPUs (AMD EPYC).", "RPBE relaxation of the crystal, in VASP (4 atoms): 90 s on 16 vCPUs (AMD EPYC).", "RPBE relaxations along the path, in VASP (4 atoms): 526 s on 16 vCPUs (AMD EPYC)."]}